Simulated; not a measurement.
{"material": "amorphous Ge₂₂Si₁₆As₁₁S₄₃.₄Se₇.₇", "family": "chalcogenide glasses", "design": {"Ge": 22, "As": 11, "Sb": 0, "Si": 16, "Ga": 0, "chalcogens": {"S": 85, "Se": 15}}, "nominal_atomic_percent": {"Ge": 22, "Si": 16, "As": 11, "S": 43.35, "Se": 7.65}, "method": "One small cell of this glass, which a learned potential quenched from the melt. r²SCAN-D3 in the DFT code relaxed the atoms without spin, in a cell whose volume the potential had set, and HSE06 was run on the result. A gap lies between a cell's highest filled and lowest empty levels at Γ. The gap without tail states leaves about four orbitals per hundred atoms out of each band. The formation energy is from the elements' crystals, with no correction. The quench is many orders of magnitude faster than any real melt's, and the glass has no hydrogen or pores, so a deposited film may be denser or lighter. This composition may crystallise or unmix when it is really melted. In tests r²SCAN-D3 lowered the potential's resting cells by 20 to 75 meV/atom, so the potential's structures are approximate.", "check_against_measurements": "None of these values has been checked against measurements.", "atoms_in_the_cell": {"As": 10, "Ge": 18, "S": 36, "Se": 6, "Si": 13}, "shows_crystalline_order": false, "formation_energy_ev_per_atom": -0.301, "r2scan_gap_ev": 0.935, "r2scan_gap_without_tail_states_ev": 1.947, "hse06_gap_ev": 1.33, "hse06_gap_without_tail_states_ev": 2.424, "relaxation": {"converged": true, "steps": 19, "energy_change_ev": -2.402, "largest_force_left_ev_per_angstrom": 0.049}, "structure_from_the_learned_potential": {"cubic_cell_side_angstrom": 13.191, "positions_angstrom": {"As": [[3.435, 4.065, 2.89], [13.051, 11.652, 8.849], [4.695, 11.124, 11.427], [10.959, 10.828, 9.942], [8.001, 2.47, 6.503], [1.581, 2.548, 3.726], [7.673, 3.532, 4.114], [3.558, 11.013, 9.212], [5.858, 7.563, 2.225], [1.873, 3.706, 7.13]], "Ge": [[10.257, 7.38, 9.037], [0.357, 4.278, 5.274], [5.507, 1.194, 7.805], [9.688, 2.312, 3.358], [5.42, 2.639, 3.432], [3.89, 11.733, 3.483], [10.176, 8.407, 12.545], [11.387, 2.997, 5.203], [8.789, 5.486, 2.354], [0.727, 8.524, 9.08], [3.785, 0.177, 0.691], [9.963, 3.933, 6.987], [9.368, 0.465, 5.912], [10.705, 4.821, 9.234], [4.746, 9.206, 3.85], [0.314, 2.341, 8.517], [7.242, 11.024, 10.938], [3.212, 0.226, 8.512]], "S": [[0.101, 9.998, 7.409], [6.674, 6.37, 8.209], [2.122, 1.697, 0.571], [10.68, 8.879, 5.682], [12.327, 13.034, 2.329], [12.466, 0.443, 12.09], [7.672, 5.387, 0.28], [3.629, 7.344, 7.942], [6.064, 12.425, 6.685], [12.623, 6.143, 6.793], [9.229, 5.891, 6.047], [2.885, 11.485, 1.435], [1.938, 1.4, 9.907], [4.707, 1.947, 5.565], [11.569, 0.941, 6.138], [0.15, 9.925, 3.458], [8.657, 7.458, 10.881], [2.953, 7.723, 4.124], [7.808, 7.402, 3.278], [9.764, 12.263, 0.007], [10.262, 10.019, 2.436], [5.923, 8.978, 5.85], [7.634, 13.024, 9.758], [5.299, 5.483, 5.357], [12.823, 10.384, 0.039], [11.753, 8.669, 10.434], [9.32, 11.644, 6.9], [4.111, 4.262, 9.593], [5.002, 6.852, 11.326], [2.079, 0.036, 6.499], [11.014, 6.265, 12.87], [2.266, 4.995, 12.609], [4.617, 0.132, 11.795], [5.101, 3.451, 12.826], [9.184, 4.035, 10.761], [9.038, 0.167, 3.725]], "Se": [[10.357, 2.597, 1.062], [7.209, 9.717, 8.885], [12.8, 4.102, 10.082], [5.54, 0.45, 2.326], [1.466, 10.653, 10.462], [11.689, 6.632, 3.344]], "Si": [[12.156, 10.922, 2.01], [11.503, 8.882, 3.742], [11.076, 6.785, 5.565], [4.145, 4.923, 11.61], [7.532, 11.793, 8.045], [4.359, 6.241, 3.61], [4.857, 6.226, 9.293], [5.366, 7.141, 6.705], [9.173, 5.697, 12.044], [11.203, 0.541, 0.628], [3.218, 3.508, 0.596], [11.532, 11.7, 12.097], [2.596, 1.945, 5.77]]}}, "structure_relaxed_by_dft": {"cubic_cell_side_angstrom": 13.191, "positions_angstrom": {"As": [[3.756, 3.721, 2.782], [13.017, 11.643, 8.91], [4.768, 10.837, 11.251], [10.961, 10.691, 10.057], [8.131, 2.649, 6.471], [1.859, 2.366, 3.643], [7.79, 3.511, 4.123], [3.499, 11.017, 9.131], [5.783, 7.552, 1.992], [1.72, 3.882, 6.969]], "Ge": [[10.413, 7.391, 8.733], [0.611, 4.351, 4.721], [5.853, 1.246, 8.147], [9.837, 2.323, 3.401], [5.597, 2.266, 3.71], [3.494, 11.591, 3.519], [9.927, 8.446, 12.571], [11.624, 3.096, 5.156], [8.975, 5.732, 2.197], [0.817, 8.528, 9.29], [3.859, 13.016, 0.65], [10.09, 4.105, 6.86], [9.616, 0.684, 5.997], [10.515, 4.864, 9.264], [4.564, 9.081, 3.628], [0.655, 2.693, 8.697], [7.308, 10.871, 10.798], [3.421, 0.279, 8.56]], "S": [[0.161, 9.91, 7.568], [6.523, 6.382, 8.093], [2.273, 1.393, 0.429], [10.459, 9.137, 5.751], [12.39, 0.008, 2.246], [12.294, 0.443, 11.979], [7.496, 5.059, 0.506], [3.426, 7.244, 7.831], [6.162, 12.659, 6.624], [12.342, 6.602, 7.352], [9.222, 6.023, 5.977], [2.932, 11.151, 1.279], [1.797, 1.284, 9.922], [4.813, 2.305, 5.846], [11.806, 1.132, 6.252], [0.14, 10.268, 3.65], [8.315, 7.474, 11.222], [2.768, 7.567, 3.566], [7.773, 7.541, 3.0], [9.721, 12.25, 0.099], [10.29, 10.201, 2.513], [5.57, 9.066, 5.725], [7.481, 13.059, 9.723], [5.173, 5.549, 5.248], [12.764, 10.37, 0.131], [11.772, 8.579, 10.484], [9.568, 11.985, 7.124], [4.046, 4.13, 9.429], [4.769, 6.714, 11.214], [2.252, 0.078, 6.57], [10.611, 6.286, 0.053], [2.304, 4.723, 12.673], [5.002, 12.976, 11.954], [5.171, 3.191, 12.504], [9.001, 4.03, 10.791], [9.291, 0.194, 3.846]], "Se": [[10.29, 2.625, 1.046], [7.349, 9.746, 8.582], [12.389, 3.633, 10.229], [5.434, 0.036, 2.566], [1.496, 10.856, 10.535], [11.954, 6.955, 3.652]], "Si": [[12.179, 11.096, 2.064], [11.493, 9.172, 3.915], [11.047, 7.091, 5.749], [4.078, 4.708, 11.467], [7.599, 11.87, 7.941], [4.374, 6.21, 3.395], [4.697, 6.151, 9.145], [5.198, 7.204, 6.593], [8.833, 5.642, 12.177], [11.149, 0.592, 0.595], [3.393, 3.177, 0.463], [11.469, 11.656, 12.177], [2.677, 2.025, 5.832]]}}, "run_times": ["a learned potential's quench at 0.5 K/ps in LAMMPS, 4 melts to a run, 4 runs (399 to 401 atoms): 6,349 to 7,077 s each on 4 vCPUs (AMD EPYC).", "a learned potential's quench of 6 small cells in LAMMPS (78 atoms): 237 s on 4 vCPUs (AMD EPYC).", "r²SCAN-D3 relaxation, 6 runs (78 to 83 atoms): 43 to 391 s each on 16 vCPUs (AMD EPYC, Intel Xeon).", "r²SCAN-D3 single point, 6 runs (78 to 83 atoms): 9 to 33 s each on 16 vCPUs (AMD EPYC, Intel Xeon).", "HSE06 single point, 6 runs (78 to 83 atoms): 19 to 66 s each on 16 vCPUs (AMD EPYC, Intel Xeon)."]}